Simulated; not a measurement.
{"material": "amorphous Al₅₅Si₄₅ oxynitride with 33% N", "family": "silicate, aluminate and oxynitride glasses", "design": {"Al": 55, "Mg": 0, "Sr": 0, "La": 0, "Y": 0, "Sc": 0, "Ta": 0, "Ti": 0, "nitrogen": 33}, "nominal_atomic_percent": {"Al": 22.17, "Si": 18.14, "O": 39.99, "N": 19.7}, "method": "One small cell of this glass, which a learned potential quenched from the melt. r²SCAN in the DFT code relaxed the atoms without spin, in a cell whose volume the potential had set, and HSE06 was run on the result. A gap lies between a cell's highest filled and lowest empty levels at Γ, so tail and defect states count. The formation energy is from the elements' crystals and O₂ and N₂ molecules, with no correction. The quench is many orders of magnitude faster than any real melt's, and the glass has no hydrogen or pores, so a deposited film may be denser or lighter. This composition may crystallise, unmix or lose nitrogen when it is really melted.", "check_against_measurements": "None of these values has been checked against measurements.", "atoms_in_the_cell": {"Al": 18, "N": 16, "O": 33, "Si": 15}, "shows_crystalline_order": false, "formation_energy_ev_per_atom": -2.347, "r2scan_gap_ev": 3.761, "hse06_gap_ev": 4.68, "relaxation": {"converged": true, "steps": 7, "energy_change_ev": -0.072, "largest_force_left_ev_per_angstrom": 0.02}, "structure_from_the_learned_potential": {"cubic_cell_side_angstrom": 9.94, "positions_angstrom": {"Al": [[2.53, 8.556, 5.399], [1.905, 4.734, 6.502], [8.758, 3.29, 1.674], [9.05, 4.745, 8.539], [8.678, 2.372, 6.9], [5.017, 8.198, 4.455], [7.878, 0.285, 8.798], [0.58, 1.842, 9.198], [5.099, 0.256, 0.198], [3.816, 5.431, 2.757], [6.421, 3.288, 8.257], [6.532, 2.96, 4.935], [6.673, 5.19, 0.744], [7.63, 5.661, 6.217], [1.73, 1.529, 6.277], [6.937, 5.893, 3.526], [1.152, 4.281, 0.858], [2.78, 8.091, 2.152]], "N": [[7.993, 1.751, 5.318], [8.892, 7.778, 0.651], [5.659, 3.132, 6.497], [1.007, 4.768, 4.927], [6.84, 9.69, 0.246], [4.605, 3.35, 8.778], [4.067, 7.544, 8.549], [9.737, 3.416, 9.857], [9.835, 7.088, 3.265], [4.202, 7.927, 6.13], [6.151, 6.967, 0.55], [2.602, 9.908, 6.636], [0.952, 1.959, 4.583], [1.179, 7.286, 5.823], [8.958, 9.552, 4.523], [8.067, 5.314, 2.004]], "O": [[6.093, 6.085, 6.981], [4.608, 0.245, 8.449], [8.859, 1.823, 2.683], [0.681, 5.92, 0.878], [5.215, 6.528, 3.64], [6.232, 9.404, 4.921], [7.033, 2.961, 1.154], [8.46, 4.097, 6.957], [7.277, 4.647, 9.109], [7.642, 1.981, 8.324], [0.583, 3.705, 2.446], [3.386, 8.8, 3.759], [7.366, 8.14, 2.666], [8.798, 6.48, 7.412], [7.833, 9.598, 7.143], [0.355, 1.883, 7.404], [5.73, 2.409, 3.488], [2.832, 4.015, 0.719], [0.944, 5.365, 7.851], [7.753, 6.986, 4.84], [4.603, 1.905, 1.027], [3.652, 5.231, 6.877], [7.132, 4.617, 4.72], [5.246, 4.499, 1.859], [1.467, 8.727, 1.145], [3.575, 6.61, 1.317], [2.4, 6.554, 3.388], [0.778, 8.013, 8.521], [2.308, 1.767, 9.506], [3.021, 3.911, 3.443], [2.683, 3.067, 6.658], [9.65, 0.245, 9.502], [4.193, 8.91, 1.021]], "Si": [[9.323, 1.313, 4.123], [3.834, 9.094, 7.542], [8.562, 8.068, 3.838], [1.47, 3.504, 3.841], [0.302, 8.647, 0.032], [4.615, 6.629, 7.176], [0.434, 6.941, 7.357], [5.66, 2.876, 1.982], [9.366, 6.465, 1.705], [1.051, 6.367, 4.335], [4.215, 3.566, 7.145], [4.552, 7.423, 0.267], [7.595, 0.021, 5.582], [3.506, 2.78, 9.907], [7.262, 8.221, 0.958]]}}, "structure_relaxed_by_dft": {"cubic_cell_side_angstrom": 9.94, "positions_angstrom": {"Al": [[2.554, 8.55, 5.424], [1.913, 4.758, 6.493], [8.754, 3.283, 1.677], [9.063, 4.736, 8.543], [8.674, 2.381, 6.891], [5.016, 8.199, 4.456], [7.854, 0.272, 8.787], [0.579, 1.829, 9.188], [5.099, 0.252, 0.197], [3.804, 5.409, 2.752], [6.42, 3.301, 8.257], [6.531, 2.969, 4.935], [6.678, 5.182, 0.75], [7.629, 5.675, 6.219], [1.739, 1.528, 6.277], [6.936, 5.907, 3.526], [1.155, 4.277, 0.869], [2.765, 8.071, 2.159]], "N": [[7.983, 1.752, 5.316], [8.886, 7.773, 0.643], [5.665, 3.133, 6.502], [0.998, 4.76, 4.924], [6.84, 9.69, 0.261], [4.592, 3.388, 8.779], [4.073, 7.549, 8.556], [9.754, 3.413, 9.857], [9.831, 7.081, 3.26], [4.23, 7.96, 6.146], [6.142, 6.952, 0.565], [2.591, 9.906, 6.653], [0.954, 1.951, 4.581], [1.205, 7.28, 5.817], [8.944, 9.556, 4.525], [8.069, 5.306, 2.01]], "O": [[6.098, 6.095, 6.998], [4.641, 0.249, 8.445], [8.836, 1.821, 2.69], [0.663, 5.913, 0.855], [5.215, 6.53, 3.656], [6.219, 9.418, 4.899], [7.027, 2.98, 1.135], [8.476, 4.107, 6.956], [7.293, 4.663, 9.107], [7.633, 1.974, 8.308], [0.579, 3.718, 2.458], [3.368, 8.786, 3.768], [7.367, 8.104, 2.673], [8.802, 6.502, 7.414], [7.814, 9.587, 7.132], [0.353, 1.888, 7.395], [5.748, 2.395, 3.481], [2.832, 4.004, 0.759], [0.947, 5.374, 7.846], [7.757, 6.992, 4.847], [4.603, 1.912, 1.018], [3.66, 5.248, 6.854], [7.145, 4.623, 4.718], [5.252, 4.497, 1.878], [1.466, 8.725, 1.134], [3.565, 6.603, 1.318], [2.39, 6.528, 3.375], [0.785, 8.0, 8.52], [2.311, 1.782, 9.485], [3.026, 3.892, 3.466], [2.686, 3.08, 6.656], [9.648, 0.227, 9.489], [4.196, 8.899, 1.012]], "Si": [[9.31, 1.316, 4.128], [3.845, 9.107, 7.547], [8.564, 8.063, 3.847], [1.468, 3.495, 3.841], [0.301, 8.635, 0.027], [4.626, 6.65, 7.176], [0.437, 6.94, 7.347], [5.665, 2.878, 1.987], [9.355, 6.462, 1.699], [1.051, 6.357, 4.331], [4.221, 3.583, 7.131], [4.548, 7.418, 0.27], [7.575, 0.026, 5.578], [3.504, 2.792, 9.907], [7.254, 8.212, 0.963]]}}, "run_times": ["a learned potential's quench at 7 K/ps in LAMMPS, 4 melts to a run, 4 runs (399 to 402 atoms): 4,007 to 4,403 s each on 4 vCPUs (AMD EPYC).", "a learned potential's quench of 6 small cells in LAMMPS (82 atoms): 211 s on 4 vCPUs (AMD EPYC).", "r²SCAN relaxation, 6 runs (79 to 82 atoms): 27 to 57 s each on 16 vCPUs (Intel Xeon).", "r²SCAN single point, 6 runs (79 to 82 atoms): 7 to 25 s each on 16 vCPUs (Intel Xeon).", "HSE06 single point, 6 runs (79 to 82 atoms): 21 to 45 s each on 16 vCPUs (Intel Xeon)."]}